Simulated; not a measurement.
{"material": "P2₁/c La₂Si₂O₇(011) on Pca2₁ Bi₂MoO₆(100)", "family": "junctions of semiconductors and insulators", "design": {"substrate": "Bi2MoO6", "film": "La2Si2O7", "fit": 1}, "method": "One abrupt interface between two stoichiometric slabs in vacuum, at 0 K, with the film strained to the substrate. Indices are on the axes of each space group's standard setting. Each crystal was relaxed beforehand in r²SCAN+rVV10 in VASP. The learned potential PET-MAD ranked its faces and endings, and with D3 chose the arrangement, and but for magnetic metals and some other magnets set the film's thinning and inner displacements and each slab's far face, which DFT holds as they are. r²SCAN+rVV10 in our DFT code (PAW, 480 eV, dipole correction) relaxed up to 6 Å on each side of the interface, and the same atoms of each slab alone, for up to three pairs of endings. The values are those of the pair with the highest work of separation less the cost of its two cuts, which is the potential's less what the bare slabs gain in DFT. Band edges are those of the unstrained bulk crystals in HSE06, plus any spin–orbit shift from r²SCAN in VASP, lined up by the atoms' potentials in each slab's middle, and followed to the interface along any field there.", "check_against_measurements": {"summary": "The valence offsets were compared with published measurements on 103 pairs, whatever face was measured, and the conduction offsets on 40, many of them derived from measured gaps. They were 0.91 and 0.93 eV off (root mean square). Half of the valence offsets were within 0.38 eV, but 19 missed by over 1 eV, and the worst by 3.9 eV. Sorted afterwards, those with a face that is said to be made neutral by a partly filled plane, or with a warning of a field, did no better than predicting no change, and those with a gap of over 6 eV were about 1.2 eV off. The work and the dipole are unchecked. About a fifth of the library was added after this comparison: most of its magnets, ordered alloys and semimetals, every crystal of over 24 atoms, and those with Pr, Nd or a noble gas.", "properties": {"valence offset": {"bar": "missed, with a mean error in a change of 0.92 eV, against a bar of 0.35 and 1.76 for predicting no change", "least_change_taken_as_resolved": "0.95 eV"}, "conduction offset": {"bar": "missed, with a mean error in a change of 0.70 eV, against a bar of 0.35 and 1.42 for predicting no change", "least_change_taken_as_resolved": "0.95 eV"}}}, "warnings": ["Only those faces of Bi₂MoO₆ that have small cells were tried, so it may have one of lower energy.", "Only those faces of La₂Si₂O₇ that have small cells were tried, so it may have one of lower energy.", "Nothing tests how far the two crystals would react in time, or whether this interface could be grown. Other faces, endings or oxygen contents can give very different values."], "caution": "Some of these results are doubtful; see the notes after them.", "substrate": {"formula": "Bi2MoO6", "space_group": "Pca2_1", "lattice_lengths_A": [5.474, 16.184, 5.473], "face": "(100)", "cells_in_the_ending": 1, "outer_planes_before_relaxing": "O, BiO at 0.8 Å, BiMoO at 1.2 Å, O₅ at 2.4 Å (the cut goes through a plane of O₄, and leaves it partly filled, with O)", "on_the_relaxed_bare_face": "each element's outermost atom lies at a depth of 0.0 Å for O, 0.9 Å for Mo and 0.9 Å for Bi", "hse06_gap_eV": 3.05, "r2scan_rvv10_gap_without_spin_orbit_coupling_eV": 2.25, "spin_orbit_coupling_included": true, "bare_ionisation_energy_eV": 6.83, "bare_electron_affinity_eV": 3.78}, "film": {"formula": "La2Si2O7", "space_group": "P2_1/c", "lattice_lengths_A": [5.424, 8.746, 14.177], "face": "(011)", "cells_in_the_ending": 1, "outer_planes_before_relaxing": "La, La at 0.4 Å, O₂ at 0.9 Å, O₃ at 1.4 Å (the cut goes through a plane of La₂O, and leaves it partly filled, with La)", "on_the_relaxed_bare_face": "each element's outermost atom lies at a depth of 0.0 Å for La, 0.1 Å for O and 1.2 Å for Si", "note": "The lattice lengths are the unstrained crystal's, and the bare levels the strained film's.", "hse06_gap_eV": 6.95, "r2scan_rvv10_gap_without_spin_orbit_coupling_eV": 5.57, "spin_orbit_coupling_included": true, "bare_ionisation_energy_eV": 5.48, "bare_electron_affinity_eV": -1.47}, "fit": "1 cell of La₂Si₂O₇(011) on 1 of Bi₂MoO₆(100), with [100] along [001], in 88.6 Å² and 258 atoms; the film is strained by +2.6% and +0.9% in the plane and −1.4% along its normal", "values": {"valence_offset_eV": -0.28, "conduction_offset_eV": 3.62, "work_of_separation_J_per_m2": 1.19, "shortest_distance_across_A": 2.11, "interface_dipole_eV": -1.63, "alignment": "straddling (type I), with the lower conduction edge in Bi₂MoO₆ and the higher valence edge in Bi₂MoO₆"}, "standard_errors": {}, "definitions": {"valence_offset_eV": "The film's valence edge less the substrate's.", "conduction_offset_eV": "The film's conduction edge less the substrate's.", "work_of_separation_J_per_m2": "The energy to part the interface into two relaxed slabs, with the film still strained.", "shortest_distance_across_A": "The shortest distance between an atom of the substrate and one of the film.", "interface_dipole_eV": "How far joining raises the film's levels against the substrate's, from where a common vacuum level puts them."}, "search": ["the learned potential PET-MAD, with D3's dispersion, relaxed 96 placings of 3 pairs of endings, and has a work of separation of 1.24 J/m² for this one", "Bi₂MoO₆ ends, before relaxing and in one cell of its face, in O, BiO at 0.8 Å, BiMoO at 1.2 Å, O₅ at 2.4 Å (the cut goes through a plane of O₄, and leaves it partly filled, with O)", "La₂Si₂O₇ ends, before relaxing and in one cell of its face, in La, La at 0.4 Å, O₂ at 0.9 Å, O₃ at 1.4 Å (the cut goes through a plane of La₂O, and leaves it partly filled, with La)"], "other_endings": ["in the same DFT with Bi₂MoO₆ ending in O₃, O at 0.6 Å, Bi₂O₂ at 1.4 Å, Bi₂Mo₂ at 1.7 Å (the cut goes through a plane of O₆, and leaves it partly filled, with O₃), which ranks 0.27 J/m² behind: valence offset −0.81 eV, conduction offset +3.09 eV, dipole −2.91 eV and work of separation 1.01 J/m², with a bare ionisation energy of 7.58 eV for Bi₂MoO₆ and O–Bi nearest across (its joined cell's furthest atom, of La, moved 2.17 Å; less sure, for states deep in a bare slab's gap and a rearranged joined cell)", "in the same DFT with Bi₂MoO₆ ending in O₃, O at 0.6 Å, Bi₂O₂ at 1.4 Å, Bi₂Mo₂ at 1.7 Å (the cut goes through a plane of O₆, and leaves it partly filled, with O₃), which ranks 0.39 J/m² behind: valence offset −0.08 eV, conduction offset +3.83 eV, dipole −2.52 eV and work of separation 0.89 J/m², with a bare ionisation energy of 7.92 eV for Bi₂MoO₆ and O–Bi nearest across (its joined cell's furthest atom, of O, moved 1.78 Å; less sure, for states deep in a bare slab's gap, a rearranged joined cell and a rearranged bare slab)"], "bonding": "shortest distance across 2.11 Å (O–Bi, the film's atom first); contacts within 1.17 times their covalent radii and 0.7 Å of both atoms' shortest: O–Bi 3.4 per nm² at 2.11–2.45 Å, O–Mo 1.1 per nm² at 2.26 Å, La–O 10.2 per nm² at 2.49–3.17 Å", "structure": {"cell_A": [[5.473, 0.0, 0.0], [0.0, 16.184, 0.0], [0.0, 0.0, 56.0]], "symbols": "O O Bi Mo Bi O O O O O O O O O O Bi Bi Mo Mo Bi Bi O O O O O O O O O O O O Bi Bi Mo Mo Bi Bi O O O O O O O O O O O O Bi Bi Mo Mo Bi Bi O O O O O O O O O O O O Bi Bi Mo Mo Bi Bi O O O O O O O O O O O O Bi Bi Mo Mo Bi Bi O O O O O O O O O O O O Bi Bi Mo Mo Bi Bi O O O O O O O O O O Bi Mo Bi O O La La O O O O O La O Si O O Si O Si Si O O O La O O O O La O O O Si Si O Si O O Si O La O O O O O La La La La O O O O O La O Si O O Si O Si Si O O O La O O O O La O O O Si Si O Si O O Si O La O O O O O La La La La O O O O O La O Si O O Si O Si Si O O O La O O O O La O O O Si Si O Si O O Si O La O O O O O La La", "substrate_atoms": 126, "positions_from_the_learned_potential_A": [[3.97, 4.41, 7.27], [0.64, 2.63, 7.23], [2.61, 1.43, 8.16], [5.42, 3.99, 8.13], [2.95, 6.8, 8.36], [0.85, 5.53, 8.32], [2.05, 3.17, 9.37], [1.35, 0.15, 9.23], [4.32, 8.05, 9.44], [1.66, 8.0, 9.51], [3.94, 0.4, 9.5], [4.77, 3.41, 9.72], [4.01, 11.87, 9.88], [0.7, 13.58, 10.03], [3.32, 5.59, 10.09], [2.6, 14.97, 10.5], [0.16, 6.93, 10.71], [2.9, 3.9, 10.83], [5.43, 12.15, 10.82], [2.88, 9.36, 10.83], [5.42, 1.21, 10.85], [0.66, 10.47, 10.98], [3.33, 2.27, 11.46], [1.55, 4.37, 11.84], [2.0, 12.53, 11.99], [1.58, 16.04, 12.06], [4.37, 8.08, 12.14], [1.62, 8.09, 12.2], [4.28, 16.05, 12.21], [4.77, 12.6, 12.42], [4.26, 4.44, 12.44], [0.5, 2.34, 13.16], [3.39, 10.41, 13.14], [2.8, 1.13, 13.45], [0.06, 9.38, 13.46], [2.82, 12.17, 13.48], [0.1, 4.06, 13.61], [2.81, 6.83, 13.66], [0.02, 14.92, 13.68], [0.6, 5.83, 13.86], [3.25, 13.89, 13.93], [1.47, 11.85, 14.59], [2.03, 3.78, 14.69], [1.55, 0.02, 14.88], [4.35, 8.12, 14.89], [1.61, 8.12, 14.97], [4.28, 0.02, 14.98], [4.77, 3.78, 15.17], [4.2, 11.85, 15.27], [0.51, 13.89, 15.93], [3.34, 5.83, 16.0], [2.75, 14.92, 16.18], [0.08, 6.83, 16.2], [2.84, 4.06, 16.25], [0.1, 12.13, 16.35], [2.81, 9.36, 16.39], [0.02, 1.27, 16.41], [0.6, 10.36, 16.6], [3.25, 2.29, 16.67], [1.47, 4.33, 17.33], [2.03, 12.4, 17.43], [1.55, 16.16, 17.62], [4.35, 8.06, 17.63], [1.61, 8.06, 17.71], [4.28, 16.16, 17.72], [4.77, 12.4, 17.91], [4.2, 4.33, 18.0], [0.51, 2.29, 18.66], [3.34, 10.36, 18.73], [2.75, 1.27, 18.92], [0.08, 9.36, 18.94], [2.84, 12.13, 18.99], [0.1, 4.06, 19.08], [2.81, 6.83, 19.13], [0.02, 14.92, 19.15], [0.6, 5.83, 19.34], [3.25, 13.89, 19.41], [1.47, 11.85, 20.07], [2.03, 3.78, 20.17], [1.55, 0.02, 20.35], [4.35, 8.12, 20.36], [1.61, 8.12, 20.44], [4.28, 0.02, 20.45], [4.77, 3.78, 20.64], [4.2, 11.85, 20.74], [0.51, 13.89, 21.4], [3.34, 5.83, 21.47], [2.74, 14.85, 21.61], [0.0, 6.82, 21.69], [2.86, 4.02, 21.7], [0.03, 12.18, 21.91], [2.77, 9.39, 21.75], [0.04, 1.2, 21.88], [0.64, 10.47, 22.19], [3.27, 2.29, 22.14], [1.43, 4.34, 22.71], [1.89, 12.59, 23.32], [1.57, 16.02, 23.22], [4.3, 8.17, 23.11], [1.61, 8.16, 23.14], [4.34, 16.03, 23.18], [4.6, 12.5, 23.37], [4.22, 4.37, 23.36], [0.4, 2.26, 24.07], [3.45, 10.61, 25.09], [2.92, 1.13, 24.52], [0.09, 9.38, 24.47], [2.57, 12.18, 24.93], [0.15, 4.03, 24.37], [2.76, 6.94, 24.52], [0.13, 14.98, 24.65], [0.58, 5.91, 24.68], [3.28, 13.6, 25.77], [1.2, 11.78, 25.9], [2.16, 3.84, 25.17], [1.49, 0.07, 26.04], [4.32, 8.15, 25.91], [1.55, 8.18, 25.83], [4.34, 0.01, 25.84], [4.89, 3.86, 25.98], [3.38, 5.64, 27.0], [0.06, 6.66, 26.78], [2.86, 3.82, 26.81], [0.34, 1.47, 27.38], [3.24, 2.06, 26.82], [1.36, 4.08, 27.68], [0.08, 1.44, 48.77], [5.39, 11.35, 48.51], [1.64, 3.1, 48.58], [4.31, 3.34, 48.22], [3.08, 11.1, 48.35], [0.27, 9.29, 48.04], [3.8, 0.24, 48.18], [0.32, 5.31, 47.64], [1.37, 12.91, 47.43], [2.85, 3.29, 47.49], [1.25, 0.1, 47.34], [4.16, 13.14, 47.35], [2.83, 12.22, 47.22], [4.4, 7.2, 46.98], [2.8, 0.41, 46.9], [0.16, 8.25, 46.81], [2.46, 4.66, 46.73], [1.44, 7.24, 46.69], [2.86, 2.0, 46.47], [0.07, 14.5, 46.02], [2.85, 11.61, 45.68], [3.31, 15.68, 45.68], [5.12, 4.96, 45.58], [0.03, 9.17, 45.46], [2.97, 6.34, 45.08], [0.28, 2.66, 44.5], [1.55, 13.55, 44.34], [0.58, 16.16, 44.31], [2.78, 12.48, 44.31], [0.08, 4.25, 44.2], [4.15, 13.33, 44.04], [0.09, 8.76, 43.9], [4.33, 7.73, 43.55], [1.42, 4.9, 43.56], [0.3, 1.36, 43.56], [1.46, 7.99, 43.48], [2.87, 15.56, 43.36], [4.3, 4.57, 43.2], [2.42, 11.55, 43.04], [5.28, 10.04, 42.95], [4.4, 1.23, 42.67], [1.53, 1.44, 42.44], [0.21, 12.42, 42.26], [2.96, 9.46, 42.13], [0.15, 6.33, 41.8], [2.9, 3.38, 41.67], [1.58, 14.36, 41.49], [4.18, 14.58, 41.25], [3.3, 5.76, 40.97], [0.67, 4.24, 40.89], [4.27, 11.23, 40.73], [0.24, 0.24, 40.57], [1.64, 7.81, 40.45], [2.8, 14.44, 40.37], [1.68, 10.9, 40.38], [4.25, 8.08, 40.38], [3.02, 7.03, 40.03], [4.39, 2.47, 39.91], [3.04, 11.53, 39.72], [0.29, 3.31, 39.63], [2.46, 15.77, 39.53], [1.54, 2.27, 39.51], [2.84, 13.12, 39.43], [0.18, 9.57, 38.94], [3.02, 6.62, 38.47], [3.47, 10.74, 38.38], [5.13, 0.08, 38.38], [0.12, 4.21, 38.29], [2.95, 1.26, 37.82], [0.29, 13.89, 37.33], [1.59, 8.55, 37.25], [0.67, 11.24, 37.22], [2.84, 7.51, 37.12], [0.09, 15.48, 37.04], [4.21, 8.36, 36.84], [0.12, 3.8, 36.72], [4.36, 2.76, 36.38], [1.45, 16.11, 36.38], [0.33, 12.57, 36.38], [1.49, 3.02, 36.31], [2.9, 10.59, 36.18], [4.33, 15.78, 36.03], [2.45, 6.58, 35.86], [5.31, 5.07, 35.78], [4.43, 12.44, 35.5], [1.56, 12.65, 35.27], [0.23, 7.45, 35.09], [2.98, 4.49, 34.96], [0.18, 1.36, 34.62], [2.93, 14.59, 34.49], [1.61, 9.39, 34.31], [4.2, 9.61, 34.08], [3.33, 0.78, 33.8], [0.7, 15.45, 33.72], [4.3, 6.26, 33.55], [0.27, 11.46, 33.4], [1.67, 2.84, 33.27], [2.83, 9.46, 33.2], [1.67, 5.97, 33.37], [4.26, 3.11, 33.34], [3.06, 2.08, 32.84], [4.45, 13.65, 32.87], [3.0, 6.54, 32.63], [0.32, 14.48, 32.48], [2.53, 10.81, 32.39], [1.59, 13.47, 32.42], [2.84, 8.11, 32.27], [0.16, 4.57, 31.95], [3.22, 1.91, 31.23], [3.32, 5.56, 31.39], [5.28, 11.65, 31.1], [0.1, 15.32, 31.11], [2.87, 12.4, 30.57], [0.05, 9.12, 30.61], [1.36, 3.54, 30.33], [0.44, 6.43, 30.48], [2.52, 2.52, 29.84], [0.08, 10.62, 29.88], [3.58, 3.48, 29.0], [0.06, 14.78, 29.57], [4.23, 13.86, 29.31], [1.54, 10.84, 29.21], [0.05, 7.79, 29.7], [1.47, 14.12, 29.19], [2.52, 5.78, 29.3], [4.3, 10.73, 28.86], [1.99, 1.24, 28.96], [5.13, 16.03, 28.55], [4.15, 7.64, 28.85], [1.26, 7.9, 28.58], [2.98, 15.25, 27.74], [2.82, 9.5, 27.63]], "relaxed_positions_A": [[3.97, 4.41, 7.27], [0.64, 2.63, 7.23], [2.61, 1.43, 8.16], [5.42, 3.99, 8.13], [2.95, 6.8, 8.36], [0.85, 5.53, 8.32], [2.05, 3.17, 9.37], [1.35, 0.15, 9.23], [4.32, 8.05, 9.44], [1.66, 8.0, 9.51], [3.94, 0.4, 9.5], [4.77, 3.41, 9.72], [4.01, 11.87, 9.88], [0.7, 13.58, 10.03], [3.32, 5.59, 10.09], [2.6, 14.97, 10.5], [0.16, 6.93, 10.71], [2.9, 3.9, 10.83], [5.43, 12.15, 10.82], [2.88, 9.36, 10.83], [5.42, 1.21, 10.85], [0.66, 10.47, 10.98], [3.33, 2.27, 11.46], [1.55, 4.37, 11.84], [2.0, 12.53, 11.99], [1.58, 16.04, 12.06], [4.37, 8.08, 12.14], [1.62, 8.09, 12.2], [4.28, 16.05, 12.21], [4.77, 12.6, 12.42], [4.26, 4.44, 12.44], [0.5, 2.34, 13.16], [3.39, 10.41, 13.14], [2.8, 1.13, 13.45], [0.06, 9.38, 13.46], [2.82, 12.17, 13.48], [0.1, 4.06, 13.61], [2.81, 6.83, 13.66], [0.02, 14.92, 13.68], [0.6, 5.83, 13.86], [3.25, 13.89, 13.93], [1.47, 11.85, 14.59], [2.03, 3.78, 14.69], [1.55, 0.02, 14.88], [4.35, 8.12, 14.89], [1.61, 8.12, 14.97], [4.28, 0.02, 14.98], [4.77, 3.78, 15.17], [4.2, 11.85, 15.27], [0.51, 13.89, 15.93], [3.34, 5.83, 16.0], [2.75, 14.92, 16.18], [0.08, 6.83, 16.2], [2.84, 4.06, 16.25], [0.1, 12.13, 16.35], [2.81, 9.36, 16.39], [0.02, 1.27, 16.41], [0.6, 10.36, 16.6], [3.25, 2.29, 16.67], [1.47, 4.33, 17.33], [2.03, 12.4, 17.43], [1.55, 16.16, 17.62], [4.35, 8.06, 17.63], [1.61, 8.06, 17.71], [4.28, 16.16, 17.72], [4.77, 12.4, 17.91], [4.2, 4.33, 18.0], [0.51, 2.29, 18.66], [3.34, 10.36, 18.73], [2.75, 1.27, 18.92], [0.08, 9.36, 18.94], [2.84, 12.13, 18.99], [0.1, 4.06, 19.08], [2.81, 6.83, 19.13], [0.02, 14.92, 19.15], [0.6, 5.83, 19.34], [3.25, 13.89, 19.41], [1.47, 11.85, 20.07], [2.03, 3.78, 20.17], [1.55, 0.02, 20.35], [4.35, 8.12, 20.36], [1.61, 8.12, 20.44], [4.28, 0.02, 20.45], [4.77, 3.78, 20.64], [4.2, 11.85, 20.74], [0.51, 13.89, 21.4], [3.34, 5.83, 21.47], [2.74, 14.86, 21.65], [-0.01, 6.83, 21.73], [2.85, 4.02, 21.72], [0.03, 12.18, 21.91], [2.76, 9.38, 21.77], [0.03, 1.19, 21.91], [0.64, 10.47, 22.17], [3.27, 2.28, 22.12], [1.4, 4.31, 22.7], [1.9, 12.59, 23.28], [1.54, 16.02, 23.22], [4.29, 8.17, 23.12], [1.6, 8.16, 23.15], [4.33, 16.02, 23.19], [4.6, 12.49, 23.37], [4.19, 4.35, 23.38], [0.36, 2.26, 24.09], [3.43, 10.59, 25.03], [2.9, 1.13, 24.58], [0.06, 9.38, 24.5], [2.56, 12.17, 24.9], [0.12, 4.04, 24.4], [2.72, 6.93, 24.55], [0.11, 14.97, 24.67], [0.55, 5.92, 24.65], [3.27, 13.57, 25.75], [1.17, 11.77, 25.85], [2.11, 3.87, 25.19], [1.46, 0.06, 26.03], [4.29, 8.16, 25.92], [1.52, 8.17, 25.84], [4.31, -0.01, 25.84], [4.84, 3.89, 25.99], [3.32, 5.65, 27.01], [0.02, 6.68, 26.82], [2.82, 3.83, 26.84], [0.33, 1.47, 27.4], [3.18, 2.06, 26.79], [1.3, 4.06, 27.69], [0.06, 1.45, 48.8], [5.38, 11.35, 48.54], [1.63, 3.11, 48.6], [4.29, 3.35, 48.24], [3.06, 11.1, 48.38], [0.26, 9.3, 48.06], [3.78, 0.25, 48.21], [0.3, 5.32, 47.66], [1.36, 12.92, 47.45], [2.83, 3.29, 47.51], [1.24, 0.11, 47.36], [4.15, 13.15, 47.37], [2.81, 12.23, 47.25], [4.38, 7.21, 47.01], [2.79, 0.42, 46.93], [0.15, 8.26, 46.84], [2.45, 4.66, 46.76], [1.42, 7.25, 46.71], [2.84, 2.01, 46.49], [0.06, 14.51, 46.04], [2.84, 11.62, 45.71], [3.3, 15.69, 45.7], [5.11, 4.96, 45.61], [0.02, 9.18, 45.49], [2.96, 6.35, 45.11], [0.27, 2.67, 44.53], [1.53, 13.56, 44.36], [0.57, 16.17, 44.34], [2.76, 12.49, 44.34], [0.06, 4.26, 44.22], [4.14, 13.34, 44.07], [0.07, 8.77, 43.93], [4.31, 7.73, 43.58], [1.41, 4.91, 43.58], [0.29, 1.37, 43.58], [1.45, 7.99, 43.51], [2.85, 15.57, 43.39], [4.29, 4.58, 43.23], [2.41, 11.56, 43.07], [5.27, 10.05, 42.98], [4.39, 1.23, 42.7], [1.51, 1.45, 42.47], [0.19, 12.43, 42.29], [2.94, 9.47, 42.16], [0.13, 6.34, 41.82], [2.88, 3.39, 41.69], [1.56, 14.37, 41.51], [4.16, 14.58, 41.28], [3.29, 5.76, 41.0], [0.66, 4.25, 40.92], [4.26, 11.24, 40.76], [0.22, 0.25, 40.6], [1.62, 7.82, 40.47], [2.79, 14.45, 40.4], [1.66, 10.91, 40.4], [4.23, 8.09, 40.4], [3.0, 7.04, 40.06], [4.38, 2.48, 39.94], [3.02, 11.54, 39.74], [0.28, 3.32, 39.65], [2.44, 15.78, 39.55], [1.52, 2.28, 39.53], [2.82, 13.13, 39.45], [0.16, 9.58, 38.96], [3.0, 6.62, 38.49], [3.46, 10.75, 38.4], [5.11, 0.09, 38.41], [0.11, 4.22, 38.31], [2.94, 1.27, 37.84], [0.28, 13.9, 37.35], [1.58, 8.56, 37.28], [0.65, 11.25, 37.25], [2.83, 7.52, 37.15], [0.08, 15.49, 37.07], [4.2, 8.37, 36.86], [0.1, 3.8, 36.75], [4.34, 2.76, 36.4], [1.44, 16.12, 36.41], [0.31, 12.58, 36.41], [1.48, 3.02, 36.33], [2.88, 10.6, 36.21], [4.32, 15.79, 36.05], [2.44, 6.59, 35.89], [5.3, 5.08, 35.8], [4.41, 12.45, 35.52], [1.54, 12.66, 35.3], [0.22, 7.46, 35.11], [2.97, 4.5, 34.98], [0.16, 1.37, 34.65], [2.91, 14.6, 34.52], [1.59, 9.4, 34.34], [4.19, 9.61, 34.1], [3.32, 0.79, 33.82], [0.69, 15.46, 33.74], [4.29, 6.27, 33.58], [0.25, 11.47, 33.42], [1.65, 2.85, 33.3], [2.82, 9.47, 33.23], [1.66, 5.99, 33.38], [4.25, 3.12, 33.33], [3.04, 2.09, 32.86], [4.42, 13.66, 32.84], [3.0, 6.56, 32.65], [0.3, 14.5, 32.5], [2.52, 10.81, 32.41], [1.57, 13.48, 32.43], [2.83, 8.13, 32.28], [0.16, 4.59, 32.03], [3.18, 1.9, 31.23], [3.32, 5.58, 31.4], [5.25, 11.65, 31.08], [0.1, 15.35, 31.12], [2.87, 12.44, 30.65], [0.05, 9.12, 30.61], [1.33, 3.56, 30.32], [0.44, 6.43, 30.5], [2.48, 2.52, 29.86], [0.1, 10.62, 29.88], [3.52, 3.47, 28.96], [0.05, 14.79, 29.59], [4.21, 13.88, 29.32], [1.58, 10.84, 29.26], [0.04, 7.78, 29.72], [1.45, 14.13, 29.18], [2.49, 5.76, 29.35], [4.39, 10.69, 28.78], [1.96, 1.24, 28.96], [5.11, 16.04, 28.56], [4.15, 7.61, 28.84], [1.23, 7.88, 28.57], [2.96, 15.24, 27.77], [2.81, 9.51, 27.68]], "largest_force_eV_per_A": 0.064}, "notes_on_the_results": {"warnings": ["Bi₂MoO₆'s bare levels, and so the dipole, are those of its partly filled plane, and may be far from a real surface's. So may the line-up, where the crystals hardly bond.", "Alone, the slab of La₂Si₂O₇ has states deep in its gap, as a face that isn't fully reconstructed does. Its bare levels, the dipole and the work may therefore be far from a real surface's, and so may the line-up where the crystals hardly bond."]}, "run_times": ["structure search with the learned potential PET-MAD and D3 (258 atoms): 1,487 s on 16 vCPUs (AMD EPYC).", "r²SCAN+rVV10 potentials and edges of a bulk crystal in our DFT code, 2 runs (36 to 44 atoms): 11 s each on 16 vCPUs (AMD EPYC).", "HSE06 band edges of a bulk crystal in our DFT code, 2 runs (36 to 44 atoms): 19 to 47 s each on 60 vCPUs (AMD EPYC).", "r²SCAN+rVV10 relaxation of a slab in our DFT code, 8 runs (126 to 258 atoms): 237 to 3,764 s each on 16 vCPUs (AMD EPYC, Intel Xeon).", "r²SCAN+rVV10 single point of a slab in our DFT code, 7 runs (126 to 258 atoms): 81 to 529 s each on 16 vCPUs (AMD EPYC, Intel Xeon)."]}